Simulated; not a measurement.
{"title": "Diffusion of He through Ti₂N, as an interstitial", "series": ["He in conducting nitrides, between the sites", "Light impurities in Ti₂N, between the sites"], "method": "Plane-wave PAW DFT in VASP 6.6.1, in a neutral periodic cell of the ideal crystal, of fixed size, with no spin–orbit coupling. The supercells have no spin, though PBEsol tested the guest's main structures for a moment. The learned potentials PET-MAD-S 1.6 and PET-OMAD-S 1.0 proposed structures and shaped the optimiser's steps, and give none of the values. r²SCAN relaxed them with quicker settings: a coarse 2×2×2 k-mesh, a smearing of 0.2 eV, a cutoff of 400 eV, and softer PAW datasets, some with fewer semicore shells. Those also gave the guest's force constants, by central differences with the host held still. Its final energies are single points at 500 eV, with the recommended or harder datasets, on a 5×5×5 mesh in the coarse mesh's density (Harris's energy), extrapolated from a smearing of 0.1 eV to none. For those each structure was given any symmetry that it had within 0.1 Å, and stretched to those datasets' lattice, which was relaxed at 800 eV. r²SCAN+rVV10, PBEsol and RPBE gave single points at those structures on the coarse mesh, stretched to each one's own lattice (for r²SCAN+rVV10 only to first order, by the pressure), and take r²SCAN's correction for the mesh and its force constants. Each relaxed its own gases and elements.", "search": "Between them the potentials found 14 forms and tried 72 paths. r²SCAN's runs on those that could matter numbered 8 for single points, 3 for relaxations and 4 for searches for saddles. Each new saddle that converged was followed down to its ends. Twenty random cases were searched again, harder and from another seed but with the same potentials. They gave no path that was over 0.02 eV (1%) lower. The guest may push out a host atom that stays near, but the crystal has no other defect. In a real film, grain boundaries are often much faster than the lattice.", "definitions": "A migration barrier is the highest saddle of the lowest path found on which the guest can travel without end in those directions, over its lowest form. Directions are on the conventional cell's three axes. The diffusivity is a lone interstitial's, from harmonic transition-state theory for each hop found, summed over the crystal's network of them. It counts only the guest's own vibrations, and leaves out the host's, tunnelling, recrossing, expansion, melting and changes of phase. The theory fails where a barrier is under a few kT, and an error of 0.1 eV is 0.75 decades at 400 °C. The activation energy and D₀ are those of the tangent to ln D against 1/kT. The permeability is the interstitials' steady flux times a film's thickness, with 1 bar of each named gas on one side and no guest on the other. It assumes a dilute solution, surfaces in equilibrium with the gases, and that no compound of the guest forms, so under a reactive gas it's only a coefficient, to be scaled down to the guest's real activity. A relaxation volume is the defect's swelling of the crystal at a fixed shape: the rise in the cell's pressure times its volume, over the bulk modulus for an even scaling of the perfect crystal. A free crystal's can differ much where the crystal is anisotropic or its atoms shift under pressure, and a small one even in sign. The strain energy is roughly what the even swelling would release, and hasn't been taken off.", "known_errors": "We found no sound measurement for this sort of guest and host, so these values are unchecked. In tests, a still finer mesh moved barriers by up to 0.04 eV (3%) in eight cases, harder datasets at 600 eV by up to 0.01 eV (1%) in six, and a self-consistent density by as much in five. The fine mesh's own correction can be 0.2 eV (about 10%), so the path that the coarse one chose may not be quite the lowest. The cell's size wasn't tested. Relaxation volumes come from the coarse mesh, and were up to 12% off for five interstitials, and probably about 20% for copper's vacancy, though one doubtful test gave 50%. A hop that seemed to lie well under the highest had only one single point, which can miss its top.", "doubts": ["Some of these results are doubtful; see the notes after them."], "host": {"name": "Ti₂N", "structure": "anti-rutile", "space_group": "P4_2/mnm (136)", "r²SCAN lattice constants, Å": [4.943, 4.943, 3.028], "r²SCAN bulk modulus, under a uniform stretch with no relaxation, GPa": 217, "supercell": "96 sites, about 12 Å or more from their images", "formation energy, eV per atom": {"r²SCAN": -1.45, "r²SCAN+rVV10": -1.51, "PBEsol": -1.47, "RPBE": -1.18}, "r²SCAN mean Bader charges, e": {"Ti": 1.01, "N": -2.02}}, "traps": "In r²SCAN, the N vacancy binds this guest by 0.40 eV. In r²SCAN, the Ti vacancy binds this guest by 1.91 eV. Such traps lower the effective diffusivity, but not the steady permeation by interstitials.", "values": {"migration barrier along [0 0 1], eV": {"static": {"r²SCAN": 0.03, "r²SCAN+rVV10": 0.03, "PBEsol": 0.04, "RPBE": 0.02}, "with zero-point energies": {"r²SCAN": 0.01, "r²SCAN+rVV10": 0.02, "PBEsol": 0.03, "RPBE": 0.02}}, "migration barrier in all three dimensions, eV": {"static": {"r²SCAN": 0.51, "r²SCAN+rVV10": 0.52, "PBEsol": 0.67, "RPBE": 0.6}, "with zero-point energies": {"r²SCAN": 0.55, "r²SCAN+rVV10": 0.56, "PBEsol": 0.72, "RPBE": 0.65}}, "agreement": "r²SCAN, r²SCAN+rVV10, PBEsol and RPBE put the lowest static barrier from 0.02 to 0.04 eV.", "diffusivity in the fastest direction": {"direction, in r²SCAN at 400 °C": "along [0 0 1]", "log₁₀ D, with D in m²/s": {"100 °C": {"r²SCAN": -7.5, "r²SCAN+rVV10": -7.5, "PBEsol": -7.5, "RPBE": -7.4}, "400 °C": {"r²SCAN": -7.4, "r²SCAN+rVV10": -7.4, "PBEsol": -7.3, "RPBE": -7.3}, "800 °C": {"r²SCAN": -7.3, "r²SCAN+rVV10": -7.3, "PBEsol": -7.3, "RPBE": -7.3}}, "activation energy at 400 °C, eV": {"r²SCAN": 0.02, "r²SCAN+rVV10": 0.02, "PBEsol": 0.03, "RPBE": 0.02}, "log₁₀ D₀ at 400 °C, with D₀ in m²/s": {"r²SCAN": -7.2, "r²SCAN+rVV10": -7.2, "PBEsol": -7.2, "RPBE": -7.2}}, "diffusivity in the slowest direction": {"direction, in r²SCAN at 400 °C": "within the (0 0 1) plane", "log₁₀ D, with D in m²/s": {"100 °C": {"r²SCAN": -14.4, "r²SCAN+rVV10": -14.6, "PBEsol": -16.5, "RPBE": -15.6}, "400 °C": {"r²SCAN": -11.2, "r²SCAN+rVV10": -11.3, "PBEsol": -12.3, "RPBE": -11.9}, "800 °C": {"r²SCAN": -9.8, "r²SCAN+rVV10": -9.8, "PBEsol": -10.5, "RPBE": -10.2}}, "activation energy at 400 °C, eV": {"r²SCAN": 0.53, "r²SCAN+rVV10": 0.54, "PBEsol": 0.68, "RPBE": 0.61}, "log₁₀ D₀ at 400 °C, with D₀ in m²/s": {"r²SCAN": -7.3, "r²SCAN+rVV10": -7.3, "PBEsol": -7.2, "RPBE": -7.3}}, "log₁₀ of the permeability in the fastest direction, in atoms m⁻¹ s⁻¹": {"under He": {"100 °C": {"r²SCAN": -27.1, "r²SCAN+rVV10": -26.7, "PBEsol": -24.0, "RPBE": -28.6}, "400 °C": {"r²SCAN": -7.8, "r²SCAN+rVV10": -7.6, "PBEsol": -6.1, "RPBE": -8.6}, "800 °C": {"r²SCAN": 1.1, "r²SCAN+rVV10": 1.2, "PBEsol": 2.2, "RPBE": 0.6}}}}, "the lowest form, in r²SCAN": {"note": "This is the lowest form only without vibrations. With zero-point energies one whose nearest atoms are 4 Ti and 4 N lies 0.01 eV under it, and the values with vibrations count that one.", "form": "The guest lies 1.6 Å from the nearest site, which is one of Ti.", "guest's nearest atoms' distances, Å": {"Ti": [1.82, 2.04, 2.04, 2.3], "N": [2.21]}, "guest's Bader charge, e": -0.17, "guest's Bader volume, Å³": 4.5, "quanta of the guest's vibrations, meV": [38, 45, 96], "relaxation volume, Å³": 3.5, "strain energy of the fixed cell, eV": 0.01, "atoms around the guest (x y z from it, Å)": "Ti 1.04 -1.49 0.00; Ti 0.48 1.20 -1.58; Ti 0.48 1.20 1.58; N -0.58 2.14 0.00; Ti -2.17 0.77 0.00; N 1.91 -0.32 1.50; N 1.91 -0.32 -1.50; N -0.58 -2.80 0.00; Ti -1.61 -1.83 1.52; Ti -1.61 -1.83 -1.52; Ti 2.95 0.67 0.00; Ti 0.90 -1.32 -3.03; Ti 0.90 -1.32 3.03; N -3.06 -0.33 -1.52; N -3.06 -0.33 1.52"}, "the highest saddle for travel along [0 0 1], in r²SCAN": {"on a hop in which": "the guest moves 1.0 Å", "form": "The guest lies 1.7 Å from the nearest site, which is one of Ti.", "guest's nearest atoms' distances, Å": {"Ti": [1.88, 2.0, 2.15, 2.42], "N": [2.37]}, "guest's Bader charge, e": -0.18, "guest's Bader volume, Å³": 4.8, "quanta of the guest's vibrations across the path, meV": [44, 71], "relaxation volume, Å³": 3.1, "strain energy of the fixed cell, eV": 0.01, "atoms around the guest (x y z from it, Å)": "Ti 1.25 -1.34 0.42; Ti -1.41 -0.80 -1.17; Ti -0.99 1.86 0.42; N -2.32 0.26 0.40; Ti 1.66 1.33 -1.16; N 0.13 -2.20 -1.12; Ti -1.39 -0.78 1.96; N 2.56 0.28 0.39; Ti 1.62 1.30 1.94; N 0.11 -2.22 1.91; N 0.12 2.73 -1.11; Ti 1.13 -1.21 -2.65; Ti -0.88 1.73 -2.63; N 0.12 2.75 1.92; Ti -0.88 -3.23 0.40"}, "the highest saddle for travel in all three dimensions, in r²SCAN": {"on a hop in which": "the guest moves 2.23 Å", "form": "The guest lies 1.66 Å from the nearest site, which is one of Ti.", "guest's nearest atoms' distances, Å": {"Ti": [1.78, 1.78, 2.12, 2.12], "N": [2.09, 2.09, 2.13]}, "guest's Bader charge, e": -0.15, "guest's Bader volume, Å³": 3.8, "quanta of the guest's vibrations across the path, meV": [102, 121], "relaxation volume, Å³": 4.7, "strain energy of the fixed cell, eV": 0.01, "atoms around the guest (x y z from it, Å)": "Ti -0.50 0.50 -1.64; Ti -0.50 0.50 1.64; N 1.01 -1.01 1.52; N 1.01 -1.01 -1.52; Ti 0.06 -2.12 0.00; Ti 2.12 -0.06 0.00; N -1.51 1.51 0.00; Ti -0.05 2.97 0.00; Ti -2.97 0.05 0.00"}, "path": {"about": "These hops can be repeated without end, with any steps between forms that differ by under 0.35 Å, which are taken to have no barrier and aren't listed. Energies here are r²SCAN's with the quicker settings, which can be 0.1 eV or more off, over form A, which is the lowest. A form with no energy wasn't fully relaxed in DFT, and its shape may be a learned potential's.", "forms": {"A": {"energy, eV": 0.0, "form": "The guest lies 1.6 Å from the nearest site, which is one of Ti.", "guest's nearest atoms' distances, Å": {"Ti": [1.82, 2.04, 2.04, 2.3], "N": [2.21]}}, "B": {"energy, eV": 0.01, "form": "The guest lies 1.93 Å from the nearest site, which is one of Ti.", "guest's nearest atoms' distances, Å": {"Ti": [2.06, 2.06, 2.06, 2.06], "N": [2.56, 2.56, 2.56, 2.56]}}}, "hops": [{"from": "A", "to": "B", "in which": "the guest moves 1.0 Å", "top, eV": 0.03}, {"from": "B", "to": "A", "in which": "the guest moves 1.0 Å", "top, eV": 0.03}]}, "notes_on_the_results": {"doubts": ["In at least one method the saddle hardly lies above the resting form, or lies below it, so that method's barrier is too small to resolve at these structures.", "With zero-point energies the barrier is under 2 kT at 400 °C, so the diffusivities are only rough."]}, "run_times": ["a perfect crystal, relaxed in r²SCAN in VASP, 3 runs (2 to 6 atoms): 251 to 733 s each on 32 vCPUs (AMD EPYC).", "a perfect crystal, relaxed in PBEsol in VASP, 2 runs (2 to 6 atoms): 151 to 274 s each on 32 vCPUs (AMD EPYC).", "a perfect crystal, relaxed in RPBE in VASP, 2 runs (2 to 6 atoms): 138 to 356 s each on 32 vCPUs (AMD EPYC).", "a perfect crystal, relaxed in r²SCAN+rVV10 in VASP, 2 runs (2 to 6 atoms): 262 to 599 s each on 32 vCPUs (AMD EPYC).", "a reference gas, relaxed in r²SCAN in VASP, with its vibrations, 2 runs (1 to 2 atoms): 48 to 351 s each on 16 vCPUs (AMD EPYC).", "a reference gas, relaxed in PBEsol in VASP, with its vibrations, 2 runs (1 to 2 atoms): 33 to 131 s each on 16 vCPUs (AMD EPYC).", "a reference gas, relaxed in RPBE in VASP, with its vibrations, 2 runs (1 to 2 atoms): 43 to 185 s each on 16 vCPUs (AMD EPYC).", "a reference gas, relaxed in r²SCAN+rVV10 in VASP, with its vibrations, 2 runs (1 to 2 atoms): 65 to 1,448 s each on 16 vCPUs (AMD EPYC).", "single points in r²SCAN and r²SCAN+rVV10 in VASP, with Bader charges by critic2, and r²SCAN's levels on the fine mesh, 5 runs (96 to 97 atoms): 3,144 to 6,655 s each on 32 vCPUs (AMD EPYC).", "a PBEsol single point in VASP, on the coarse mesh, 5 runs (96 to 97 atoms): 501 to 815 s each on 16 vCPUs (AMD EPYC).", "a RPBE single point in VASP, on the coarse mesh, 5 runs (96 to 97 atoms): 937 to 1,500 s each on 16 vCPUs (AMD EPYC, Intel Xeon).", "a search for forms and paths with the learned potential PET-MAD-S 1.6, which only proposes structures (97 atoms): 1,256 s on 8 vCPUs (AMD EPYC).", "a search for forms and paths with the learned potential PET-OMAD-S 1.0, which only proposes structures (97 atoms): 836 s on 8 vCPUs (AMD EPYC).", "the choice of the next runs, with any further paths from the learned potential PET-MAD-S 1.6, 5 runs: 2 to 3 s each on 4 vCPUs (AMD EPYC, Intel Xeon).", "a r²SCAN single point in VASP, to screen a proposed structure, 8 runs (97 atoms): 499 to 982 s each on 16 vCPUs (AMD EPYC, Intel Xeon).", "a r²SCAN relaxation in VASP, with the guest's force constants, 3 runs (97 atoms): 1,631 to 2,324 s each on 32 vCPUs (AMD EPYC, Intel Xeon).", "a r²SCAN search for a saddle in VASP, with the guest's force constants and a descent to its ends, 4 runs (97 atoms): 1,581 to 3,954 s each on 32 vCPUs (AMD EPYC, Intel Xeon).", "PBEsol single points in VASP, with and without spin, 2 runs (97 atoms): 1,602 to 1,925 s each on 16 vCPUs (AMD EPYC, Intel Xeon)."]}